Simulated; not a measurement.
{"material": "P-31m Ta₂N(10-10) on Pbcn CaNb₂O₆(010)", "family": "metals on semiconductors and insulators", "design": {"substrate": "CaNb2O6", "film": "Ta2N", "fit": 1}, "method": "One abrupt interface between two stoichiometric slabs in vacuum, at 0 K, with the film strained to the substrate. Indices are on the axes of each space group's standard setting. Each crystal was relaxed beforehand in r²SCAN+rVV10 in VASP. The learned potential PET-MAD ranked its faces and endings, and with D3 chose the arrangement, and but for magnetic metals and some other magnets set the film's thinning and inner displacements and each slab's far face, which DFT holds as they are. r²SCAN+rVV10 in our DFT code (PAW, 480 eV, dipole correction) relaxed up to 6 Å on each side of the interface, and the same atoms of each slab alone, for up to three pairs of endings. The values are those of the pair with the highest work of separation less the cost of its two cuts, which is the potential's less what the bare slabs gain in DFT. Band edges are those of the unstrained bulk crystals in HSE06, plus any spin–orbit shift from r²SCAN in VASP, lined up by the atoms' potentials in each slab's middle, and followed to the interface along any field there.", "check_against_measurements": {"summary": "The barriers were compared with published measurements on 249 pairs, whatever face was measured and with a pair's two barriers related by its measured gap, and were 0.45 eV off for electrons and 0.53 for holes (root mean square), with the largest misses on wide gaps. Their differences between two substrates under one metal beat predicting none, though for electrons only narrowly without the gaps of over 5 eV, but those between two metals on one substrate didn't: they were 0.44 eV off against 0.38, though 70% of those measured at 0.2 eV or more had the right sign. The works were compared with those of 62 pairs, mostly from liquid drops on ceramics or glass and then raised by 28% (the median by which the solid metals' calculated surface energies exceed their liquids' measured surface tensions), and were 0.76 J/m² too high on average, most of all on nitrides, SiC and diamond, and their differences were worse than predicting none (1.04 against 0.54 J/m²). The dipole is unchecked. Where two metals' barriers were calculated to differ by 0.65 eV or more, the measured difference was typically a third of that, so a ranking of metals is the calculation's, and may not hold in real contacts. The 25 electron barriers that were calculated at 0.6 eV or less, with 1.5 eV or more for holes, were 0.5 eV too low on average. About a fifth of the library was added after this comparison: most of its magnets, ordered alloys and semimetals, every crystal of over 24 atoms, and those with Pr, Nd or a noble gas. Eleven electron barriers with those metals, seven of them Cr's, were then 0.77 eV off, or 0.43 without Cr on BN, which was 2.2 eV too low. Three more were stopped unfinished.", "properties": {"electron barrier": {"bar": "missed, with an error in a change of substrate of 0.63 eV, against a bar of 0.40 and 1.31 for predicting no change", "least_change_taken_as_resolved": "0.65 eV"}, "hole barrier": {"bar": "missed, with an error in a change of substrate of 0.80 eV, against a bar of 0.40 and 1.71 for predicting no change", "least_change_taken_as_resolved": "0.8 eV"}}, "failed": {"a barrier's change between two metals on one substrate": "an error of 0.44 eV, against a bar of 0.40 and 0.38 for predicting no change", "work of separation": "an error in a change of 1.04 J/m², against a bar of 0.45 and 0.54 for predicting no change"}}, "known_limit": "Against measurements of liquid metals on crystals with a gap, this method's works of separation did worse than predicting no change. They are those of ideal, clean faces, and can be many times the measured ones, above all on diamond, SiC and nitrides.", "warnings": ["Only those faces of CaNb₂O₆ that have small cells were tried, so it may have one of lower energy.", "Nothing tests how far the two crystals would react in time, or whether this interface could be grown. Other faces, endings or oxygen contents can give very different values."], "substrate": {"formula": "CaNb2O6", "space_group": "Pbcn", "lattice_lengths_A": [14.981, 5.737, 5.206], "face": "(010)", "cells_in_the_ending": 1, "outer_planes_before_relaxing": "O₄, Nb₂O₂ at 0.5 Å, Ca₂ at 1.0 Å, Nb₂O₂ at 1.5 Å", "on_the_relaxed_bare_face": "each element's outermost atom lies at a depth of 0.0 Å for O, 1.0 Å for Ca and 1.0 Å for Nb", "hse06_gap_eV": 5.28, "r2scan_rvv10_gap_without_spin_orbit_coupling_eV": 4.18, "spin_orbit_coupling_included": true, "bare_ionisation_energy_eV": 8.64, "bare_electron_affinity_eV": 3.35}, "film": {"formula": "Ta2N", "space_group": "P-31m", "lattice_lengths_A": [5.279, 5.279, 4.923], "face": "(10-10)", "cells_in_the_ending": 1, "outer_planes_before_relaxing": "Ta₂N, Ta₂N at 1.5 Å", "on_the_relaxed_bare_face": "each element's outermost atom lies at a depth of 0.0 Å for N and 0.1 Å for Ta", "note": "The lattice lengths are the unstrained crystal's, and the bare levels the strained film's.", "bare_work_function_eV": 4.27}, "fit": "3 cells of Ta₂N(10-10) on 1 of CaNb₂O₆(010), with [1-210] along [001], in 78.0 Å² and 207 atoms; the film is strained by +1.4% and −1.4% in the plane and −0.1% along its normal", "values": {"electron_barrier_eV": 0.94, "hole_barrier_eV": 4.35, "work_of_separation_J_per_m2": 2.86, "shortest_distance_across_A": 2.05, "interface_dipole_eV": -0.02}, "standard_errors": {}, "definitions": {"electron_barrier_eV": "The substrate's conduction edge less the Fermi level.", "hole_barrier_eV": "The Fermi level less the substrate's valence edge.", "work_of_separation_J_per_m2": "The energy to part the interface into two relaxed slabs, with the film still strained.", "shortest_distance_across_A": "The shortest distance between an atom of the substrate and one of the film.", "interface_dipole_eV": "How far joining raises the film's levels against the substrate's, from where a common vacuum level puts them."}, "search": ["the learned potential PET-MAD, with D3's dispersion, relaxed 32 placings, and has a work of separation of 3.07 J/m² for this one", "CaNb₂O₆ ends, before relaxing and in one cell of its face, in O₄, Nb₂O₂ at 0.5 Å, Ca₂ at 1.0 Å, Nb₂O₂ at 1.5 Å", "Ta₂N ends, before relaxing and in one cell of its face, in Ta₂N, Ta₂N at 1.5 Å"], "other_endings": [], "bonding": "shortest distance across 2.05 Å (Ta–O, the film's atom first); contacts within 1.17 times their covalent radii and 0.7 Å of both atoms' shortest: Ta–O 11.5 per nm² at 2.05–2.34 Å, N–Nb 2.6 per nm² at 2.10–2.37 Å, N–Ca 1.3 per nm² at 2.66 Å", "structure": {"cell_A": [[5.206, 0.0, 0.0], [0.0, 14.981, 0.0], [0.0, 0.0, 46.08]], "symbols": "O O O O O O Nb Nb Ca Ca Nb Nb O O O O O O O O O O O O Nb Nb Ca Ca Nb Nb O O O O O O O O O O O O Nb Nb Ca Ca Nb Nb O O O O O O O O O O O O Nb Nb Ca Ca Nb Nb O O O O O O O O O O O O Nb Nb Ca Ca Nb Nb O O O O O O O O O O O O Nb Nb Ca Ca Nb Nb O O O O O O O O O O O O Nb Nb Ca Ca Nb Nb O O O O O O Ta Ta N Ta Ta N Ta Ta N Ta Ta N Ta Ta N Ta Ta N Ta Ta N Ta Ta N Ta Ta N Ta Ta N Ta Ta N Ta Ta N Ta Ta N Ta Ta N Ta Ta N Ta Ta N Ta Ta N Ta Ta N Ta Ta N Ta Ta N Ta Ta N Ta Ta N Ta Ta N Ta Ta N Ta Ta N Ta Ta N Ta Ta N", "substrate_atoms": 126, "positions_from_the_learned_potential_A": [[2.27, 13.39, 6.59], [0.32, 1.59, 6.59], [3.01, 8.97, 6.83], [4.8, 6.01, 6.83], [4.85, 11.35, 7.03], [2.95, 3.64, 7.03], [1.14, 12.49, 7.62], [1.45, 2.49, 7.61], [1.3, 7.49, 7.6], [3.9, 14.98, 7.79], [3.77, 10.05, 8.01], [4.03, 4.93, 8.01], [2.17, 11.18, 8.53], [0.43, 3.8, 8.53], [0.38, 13.77, 8.63], [2.22, 1.21, 8.62], [0.05, 9.01, 8.67], [2.56, 5.98, 8.68], [5.18, 6.03, 9.52], [2.63, 8.95, 9.52], [4.76, 1.37, 9.65], [3.04, 13.61, 9.65], [3.14, 3.83, 9.92], [4.67, 11.15, 9.92], [1.46, 5.07, 10.23], [1.15, 9.91, 10.23], [1.3, 14.98, 10.43], [3.9, 7.49, 10.75], [4.15, 2.49, 10.91], [3.66, 12.5, 10.91], [0.61, 3.67, 11.26], [2.0, 11.31, 11.26], [2.09, 6.21, 11.45], [0.51, 8.78, 11.45], [2.68, 1.48, 11.61], [5.13, 13.5, 11.62], [2.54, 13.5, 12.39], [0.06, 1.48, 12.39], [3.09, 8.82, 12.54], [4.72, 6.16, 12.54], [4.56, 11.34, 12.79], [3.25, 3.64, 12.79], [1.04, 12.51, 13.08], [1.56, 2.47, 13.08], [1.3, 7.49, 13.29], [3.9, 0.0, 13.58], [3.64, 9.96, 13.8], [4.16, 5.02, 13.8], [1.96, 11.13, 14.08], [0.65, 3.85, 14.08], [0.49, 13.65, 14.33], [2.11, 1.33, 14.33], [5.15, 8.97, 14.48], [2.66, 6.01, 14.48], [0.06, 6.01, 15.26], [2.54, 8.97, 15.26], [4.72, 1.33, 15.41], [3.09, 13.65, 15.41], [3.25, 3.85, 15.66], [4.56, 11.13, 15.66], [1.56, 5.02, 15.94], [1.04, 9.96, 15.94], [1.3, 0.0, 16.16], [3.9, 7.49, 16.45], [4.16, 2.47, 16.66], [3.64, 12.51, 16.66], [0.65, 3.64, 16.95], [1.96, 11.34, 16.95], [2.11, 6.16, 17.2], [0.49, 8.82, 17.2], [2.66, 1.48, 17.35], [5.15, 13.5, 17.35], [2.54, 13.5, 18.13], [0.06, 1.48, 18.13], [3.09, 8.82, 18.28], [4.72, 6.16, 18.28], [4.56, 11.34, 18.53], [3.25, 3.64, 18.53], [1.04, 12.51, 18.81], [1.56, 2.47, 18.81], [1.3, 7.49, 19.03], [3.9, 0.0, 19.32], [3.64, 9.96, 19.53], [4.16, 5.02, 19.53], [1.96, 11.13, 19.82], [0.65, 3.85, 19.82], [0.49, 13.65, 20.07], [2.11, 1.33, 20.07], [5.15, 8.97, 20.22], [2.66, 6.01, 20.22], [0.04, 5.98, 21.04], [2.56, 8.98, 21.03], [4.7, 1.3, 21.24], [3.08, 13.64, 21.18], [3.27, 3.82, 21.4], [4.55, 11.15, 21.41], [1.56, 4.97, 21.63], [1.03, 9.96, 21.62], [1.33, 0.05, 21.87], [3.87, 7.46, 22.19], [4.17, 2.47, 22.48], [3.63, 12.51, 22.42], [0.71, 3.61, 22.76], [1.91, 11.35, 22.76], [2.1, 6.13, 22.87], [0.42, 8.83, 22.84], [2.67, 1.48, 23.2], [5.17, 13.54, 23.09], [2.6, 13.47, 23.91], [0.04, 1.57, 24.0], [3.09, 8.8, 24.18], [4.49, 6.3, 24.26], [4.58, 11.37, 24.32], [3.19, 3.73, 24.19], [1.01, 12.43, 24.41], [1.59, 2.67, 24.58], [1.24, 7.48, 24.46], [3.96, 0.01, 24.96], [3.8, 9.83, 25.47], [3.96, 5.07, 25.48], [2.09, 11.25, 25.77], [0.38, 3.96, 25.46], [0.61, 13.67, 25.77], [2.07, 1.16, 25.84], [0.33, 9.12, 25.64], [2.17, 6.03, 25.92], [1.14, 14.91, 39.34], [2.97, 2.03, 39.35], [4.65, 0.97, 39.49], [0.34, 2.25, 37.97], [3.77, 14.69, 37.96], [2.06, 13.46, 38.04], [2.9, 2.24, 36.45], [1.2, 14.69, 36.45], [4.66, 0.98, 36.44], [3.79, 14.7, 34.92], [0.31, 2.24, 34.92], [2.05, 0.98, 34.93], [2.93, 2.24, 33.4], [1.18, 14.7, 33.4], [4.66, 13.46, 33.4], [0.32, 2.24, 31.89], [3.79, 14.69, 31.87], [2.05, 0.97, 31.88], [1.18, 14.69, 30.35], [2.91, 2.25, 30.37], [4.65, 0.97, 30.36], [0.31, 2.23, 28.86], [3.78, 14.7, 28.8], [2.0, 13.49, 28.78], [2.93, 2.16, 27.42], [1.16, 14.88, 27.37], [4.64, 1.03, 27.3], [1.14, 4.92, 39.34], [2.97, 7.02, 39.35], [4.65, 5.97, 39.49], [0.34, 7.24, 37.97], [3.77, 4.7, 37.96], [2.06, 3.47, 38.04], [2.9, 7.24, 36.45], [1.2, 4.7, 36.45], [4.66, 5.97, 36.44], [3.79, 4.71, 34.92], [0.31, 7.23, 34.92], [2.05, 5.97, 34.93], [2.93, 7.23, 33.4], [1.18, 4.71, 33.4], [4.66, 3.48, 33.4], [0.33, 7.24, 31.88], [3.8, 4.71, 31.87], [2.05, 5.97, 31.87], [1.2, 4.7, 30.35], [2.94, 7.26, 30.36], [4.68, 5.97, 30.35], [0.32, 7.2, 28.8], [3.84, 4.69, 28.79], [2.06, 3.48, 28.83], [2.93, 7.16, 27.47], [1.24, 4.69, 27.29], [4.7, 6.04, 27.23], [1.14, 9.91, 39.34], [2.97, 12.02, 39.35], [4.65, 10.96, 39.49], [0.34, 12.23, 37.97], [3.77, 9.69, 37.96], [2.06, 8.47, 38.04], [2.9, 12.23, 36.45], [1.2, 9.7, 36.45], [4.66, 10.97, 36.44], [3.79, 9.7, 34.92], [0.31, 12.22, 34.92], [2.05, 10.96, 34.93], [2.93, 12.22, 33.4], [1.18, 9.71, 33.4], [4.66, 8.47, 33.4], [0.32, 12.22, 31.89], [3.79, 9.7, 31.87], [2.04, 10.95, 31.87], [1.18, 9.67, 30.36], [2.91, 12.24, 30.37], [4.66, 10.96, 30.37], [0.29, 12.23, 28.87], [3.81, 9.72, 28.77], [2.04, 8.51, 28.81], [2.93, 12.13, 27.46], [1.19, 9.84, 27.33], [4.66, 11.1, 27.29]], "relaxed_positions_A": [[2.27, 13.39, 6.59], [0.32, 1.59, 6.59], [3.01, 8.97, 6.83], [4.8, 6.01, 6.83], [4.85, 11.35, 7.03], [2.95, 3.64, 7.03], [1.14, 12.49, 7.62], [1.45, 2.49, 7.61], [1.3, 7.49, 7.6], [3.9, 14.98, 7.79], [3.77, 10.05, 8.01], [4.03, 4.93, 8.01], [2.17, 11.18, 8.53], [0.43, 3.8, 8.53], [0.38, 13.77, 8.63], [2.22, 1.21, 8.62], [0.05, 9.01, 8.67], [2.56, 5.98, 8.68], [5.18, 6.03, 9.52], [2.63, 8.95, 9.52], [4.76, 1.37, 9.65], [3.04, 13.61, 9.65], [3.14, 3.83, 9.92], [4.67, 11.15, 9.92], [1.46, 5.07, 10.23], [1.15, 9.91, 10.23], [1.3, 14.98, 10.43], [3.9, 7.49, 10.75], [4.15, 2.49, 10.91], [3.66, 12.5, 10.91], [0.61, 3.67, 11.26], [2.0, 11.31, 11.26], [2.09, 6.21, 11.45], [0.51, 8.78, 11.45], [2.68, 1.48, 11.61], [5.13, 13.5, 11.62], [2.54, 13.5, 12.39], [0.06, 1.48, 12.39], [3.09, 8.82, 12.54], [4.72, 6.16, 12.54], [4.56, 11.34, 12.79], [3.25, 3.64, 12.79], [1.04, 12.51, 13.08], [1.56, 2.47, 13.08], [1.3, 7.49, 13.29], [3.9, 0.0, 13.58], [3.64, 9.96, 13.8], [4.16, 5.02, 13.8], [1.96, 11.13, 14.08], [0.65, 3.85, 14.08], [0.49, 13.65, 14.33], [2.11, 1.33, 14.33], [5.15, 8.97, 14.48], [2.66, 6.01, 14.48], [0.06, 6.01, 15.26], [2.54, 8.97, 15.26], [4.72, 1.33, 15.41], [3.09, 13.65, 15.41], [3.25, 3.85, 15.66], [4.56, 11.13, 15.66], [1.56, 5.02, 15.94], [1.04, 9.96, 15.94], [1.3, 0.0, 16.16], [3.9, 7.49, 16.45], [4.16, 2.47, 16.66], [3.64, 12.51, 16.66], [0.65, 3.64, 16.95], [1.96, 11.34, 16.95], [2.11, 6.16, 17.2], [0.49, 8.82, 17.2], [2.66, 1.48, 17.35], [5.15, 13.5, 17.35], [2.54, 13.5, 18.13], [0.06, 1.48, 18.13], [3.09, 8.82, 18.28], [4.72, 6.16, 18.28], [4.56, 11.34, 18.53], [3.25, 3.64, 18.53], [1.04, 12.51, 18.81], [1.56, 2.47, 18.81], [1.3, 7.49, 19.03], [3.9, 0.0, 19.32], [3.64, 9.96, 19.53], [4.16, 5.02, 19.53], [1.96, 11.13, 19.82], [0.65, 3.85, 19.82], [0.49, 13.65, 20.07], [2.11, 1.33, 20.07], [5.15, 8.97, 20.22], [2.66, 6.01, 20.22], [0.05, 5.98, 21.01], [2.56, 8.98, 21.01], [4.71, 1.31, 21.23], [3.08, 13.64, 21.17], [3.26, 3.83, 21.4], [4.54, 11.14, 21.41], [1.57, 4.96, 21.66], [1.03, 9.97, 21.64], [1.33, 0.04, 21.92], [3.88, 7.46, 22.2], [4.17, 2.46, 22.49], [3.63, 12.52, 22.44], [0.68, 3.63, 22.74], [1.91, 11.35, 22.75], [2.09, 6.16, 22.87], [0.45, 8.8, 22.83], [2.68, 1.46, 23.19], [5.14, 13.55, 23.1], [2.54, 13.49, 23.87], [0.06, 1.55, 23.98], [3.12, 8.81, 24.12], [4.54, 6.29, 24.24], [4.54, 11.42, 24.3], [3.17, 3.71, 24.21], [1.01, 12.41, 24.46], [1.61, 2.62, 24.63], [1.27, 7.51, 24.52], [3.97, -0.03, 24.94], [3.75, 9.82, 25.46], [3.99, 5.09, 25.46], [2.1, 11.23, 25.71], [0.4, 3.93, 25.45], [0.6, 13.63, 25.8], [2.08, 1.08, 25.79], [0.29, 9.19, 25.55], [2.18, 5.94, 25.83], [1.13, 14.91, 39.33], [2.96, 2.03, 39.33], [4.64, 0.97, 39.48], [0.33, 2.25, 37.95], [3.76, 14.69, 37.95], [2.05, 13.46, 38.02], [2.89, 2.25, 36.43], [1.19, 14.69, 36.43], [4.65, 0.98, 36.42], [3.78, 14.7, 34.9], [0.3, 2.24, 34.9], [2.04, 0.98, 34.91], [2.92, 2.24, 33.38], [1.17, 14.7, 33.39], [4.65, 13.47, 33.38], [0.31, 2.25, 31.86], [3.77, 14.68, 31.85], [2.04, 0.97, 31.85], [1.17, 14.69, 30.33], [2.91, 2.25, 30.34], [4.63, 0.98, 30.35], [0.29, 2.24, 28.82], [3.78, 14.68, 28.76], [1.98, 13.47, 28.74], [2.91, 2.15, 27.41], [1.2, 14.9, 27.36], [4.63, 1.02, 27.29], [1.13, 4.92, 39.33], [2.96, 7.03, 39.33], [4.64, 5.97, 39.48], [0.33, 7.24, 37.95], [3.76, 4.7, 37.95], [2.05, 3.48, 38.02], [2.89, 7.24, 36.43], [1.19, 4.7, 36.43], [4.65, 5.97, 36.42], [3.78, 4.71, 34.9], [0.3, 7.23, 34.9], [2.04, 5.97, 34.91], [2.92, 7.23, 33.38], [1.17, 4.71, 33.39], [4.65, 3.48, 33.38], [0.31, 7.25, 31.85], [3.78, 4.7, 31.85], [2.05, 5.97, 31.85], [1.19, 4.7, 30.32], [2.92, 7.26, 30.34], [4.65, 5.96, 30.34], [0.29, 7.22, 28.76], [3.81, 4.7, 28.78], [2.04, 3.49, 28.79], [2.87, 7.11, 27.46], [1.22, 4.72, 27.26], [4.68, 6.03, 27.21], [1.13, 9.91, 39.33], [2.96, 12.02, 39.33], [4.64, 10.96, 39.48], [0.33, 12.23, 37.95], [3.76, 9.7, 37.95], [2.05, 8.47, 38.02], [2.89, 12.23, 36.43], [1.19, 9.7, 36.43], [4.65, 10.97, 36.42], [3.78, 9.7, 34.9], [0.3, 12.23, 34.9], [2.04, 10.97, 34.91], [2.92, 12.23, 33.38], [1.17, 9.71, 33.39], [4.65, 8.47, 33.38], [0.3, 12.23, 31.87], [3.77, 9.7, 31.85], [2.04, 10.96, 31.85], [1.17, 9.68, 30.33], [2.88, 12.25, 30.35], [4.63, 10.95, 30.36], [0.26, 12.23, 28.85], [3.79, 9.72, 28.77], [2.04, 8.52, 28.79], [2.92, 12.12, 27.45], [1.16, 9.79, 27.31], [4.64, 11.07, 27.27]], "largest_force_eV_per_A": 0.065}, "run_times": ["structure search with the learned potential PET-MAD and D3 (207 atoms): 567 s on 16 vCPUs (AMD EPYC).", "r²SCAN+rVV10 potentials and edges of a bulk crystal in our DFT code (36 atoms): 12 s on 16 vCPUs (AMD EPYC).", "HSE06 band edges of a bulk crystal in our DFT code (36 atoms): 21 s on 60 vCPUs (AMD EPYC).", "r²SCAN+rVV10 relaxation of a slab in our DFT code, 3 runs (81 to 207 atoms): 160 to 1,542 s each on 16 vCPUs (AMD EPYC).", "r²SCAN+rVV10 single point of a slab in our DFT code, 3 runs (81 to 207 atoms): 81 to 477 s each on 16 vCPUs (Intel Xeon)."]}